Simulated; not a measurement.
{"property": "nucleation of a metal on a surface: a small cluster, flat against heaped", "metal": "Ag", "atoms": 3, "substrate": "TiN(111), with a full layer of F in the places of the next N", "series": ["Ag clusters on TiN(111), with a full layer of F in the places of the next N, by the number of atoms", "Clusters of 3 atoms on TiN(111), with a full layer of F in the places of the next N, by the metal", "Clusters of 3 Ag atoms, by the substrate"], "slab": "The slab was cut from the bulk crystal, with 7 atomic layers, of which 4 are Ti. The lowest 3 are held at the bulk's places. A held layer of O covers its back. Its cell has 108 atoms. The full, ordered layer is an idealised ending.", "method": "Plane-wave PAW DFT, with a dipole correction, a 3×3 k-mesh and 0.15 eV of Gaussian smearing, from which the energies are extrapolated to none. r²SCAN+rVV10 (cutoff 570 eV) chose the structures. RPBE (510 eV) and PBEsol (510 eV) relaxed those again wherever they give a value, with no wider search. All are on r²SCAN+rVV10's lattice. In the DFT code each final energy had a search for lower electronic states with collinear spins, which doesn't try every magnetic order. There is no spin–orbit, zero-point or thermal term, and no vibrations were calculated. The free atom is in each method's lowest state, which needn't be the real atom's.", "search": "The learned potentials PET-MAD-S v1.6.0 and PET-OMat-S v1.0.0 (with D3) and a third one relaxed 370 random, grown and altered starts, and any that split or came within 4.3 Å of its periodic image was dropped. r²SCAN+rVV10 at 450 eV on a 2×2 k-mesh shifted off Γ began to relax 17 of their low structures, and went on with 8, of which 4 had the full settings. A potential also chose some of the relaxations' steps, but every structure here ends on DFT's own forces (at most 0.06 eV/Å, or 0.08 in the other relaxed methods).", "definitions": "A cluster is heaped if an atom sits on top of others, or stands over 1.2 Å above one and clearly further from the slab, so an upright one counts. Any other is called flat, and can be tilted, puckered or even three-dimensional. Either may be a saddle. One under which a bond of the slab has parted counts apart, as reacted. Reactions, alloying and defects weren't searched for. But for their difference, the energies are of the lower of flat and heaped, and a positive binding is a gain.", "known_errors": "This method missed our own marks against measurements. In r²SCAN+rVV10, dimers' binding on metals had a median error of 47% (0.09 eV; always guessing the measured median gives 34%), too strong in 6 of 14, with the right sign in 10 of 11 changes over 0.1 eV. Lone atoms' binding, nearly all on metals, had a median error of 26% (0.53 eV; always guessing the measured median gives 15%), too strong in 21 of 26, with the right sign in 48 of 62 changes over 0.1 eV. Whether the flat cluster of six is the lower gave the observed wetting in 50 of 59 pairs, and wrongly said 'wets' in 9 and 'does not wet' in 0, while guessing that metals alone are wetted gets 50. No nitride, silica or passivated face was among these. A search of twice the effort from another seed, on 25 random pairs of this sort, ended over 0.1 eV lower for 8 of 129 structures and as much higher for 1 (by at most 1.2 eV, or 11% of that one's binding against free atoms). It found 6 forms that the first hadn't, and missed 3. With a denser mesh (and a metal one layer thicker) or a wider sheet, the binding per atom of 12 clusters of four against free atoms moved by at most 0.09 eV (2%). Heaped less flat moved by at most 0.11 eV (10% of its mean size), but for one case whose new search missed the lowest heap, by 2.0 eV.", "energies_eV": {"heaped less flat, for the whole cluster (positive if flat is lower)": {"r²SCAN+rVV10": -0.07, "RPBE": -0.09}, "binding per atom, against lone adatoms": {"r²SCAN+rVV10": 1.02, "RPBE": 0.79, "PBEsol": 1.11}, "binding of the last atom, against a lone adatom": {"r²SCAN+rVV10": 1.35, "RPBE": 0.81, "PBEsol": 1.36}, "energy per atom over the bulk metal": {"r²SCAN+rVV10": 1.94, "RPBE": 1.21, "PBEsol": 1.93}, "binding per atom, against free atoms": {"r²SCAN+rVV10": 1.24, "RPBE": 0.81, "PBEsol": 1.15}}, "agreement_on_the_sign": {"heaped less flat, for the whole cluster (positive if flat is lower)": "all 2 methods agree", "binding per atom, against lone adatoms": "all 3 methods agree"}, "changes_of_form": ["In PBEsol the flat cluster became heaped."], "structures_in_r²SCAN+rVV10": {"surface_cell_ang": [[10.35, 0.0], [-5.17, 8.96]], "flat": {"shape": "planar", "raised_atoms": 0, "distances_between_neighbours_ang": [2.66, 2.66, 2.66], "each_atom's_nearest_in_the_slab_ang": ["F 2.78, F 2.88, F 2.95", "F 2.78, F 2.87, F 2.92", "F 2.78, F 2.87, F 2.93"], "heights_over_the_clean_slab's_highest_atom_but_H_ang": [2.33, 2.32, 2.33], "largest_move_of_a_slab_atom_but_H_ang": 0.12, "bader_charge_e": 0.67, "atoms'_Hirshfeld_moments_muB": [0.0, 0.0, 0.0], "moment_of_the_cell_muB": 0.0, "work_function_eV": 3.21, "binding_within_the_cluster_lifted_off_and_frozen_eV": 2.83, "binding_of_that_frozen_cluster_to_the_slab_eV": 0.8, "distance_to_its_periodic_image_ang": 8.0, "atoms_from_its_middle_ang": ["Ag 1.53 0.13 0.01", "Ag -0.88 1.26 -0.01", "Ag -0.65 -1.39 0.00"], "nearest_slab_atoms_ang": ["F -2.54 1.51 -2.22", "F 2.58 1.43 -2.22", "F -0.04 -2.96 -2.22", "F 0.00 -0.01 -2.43", "F -0.04 2.95 -2.24", "F -2.54 -1.52 -2.24", "F 2.58 -1.45 -2.24"]}, "heaped": {"shape": "planar", "raised_atoms": 1, "distances_between_neighbours_ang": [2.61, 2.61, 2.72], "each_atom's_nearest_in_the_slab_ang": ["F 4.52", "F 2.41", "F 2.43, F 2.76"], "heights_over_the_clean_slab's_highest_atom_but_H_ang": [4.39, 2.25, 2.12], "largest_move_of_a_slab_atom_but_H_ang": 0.14, "bader_charge_e": 0.62, "atoms'_Hirshfeld_moments_muB": [0.0, -0.1, -0.1], "moment_of_the_cell_muB": -0.3, "work_function_eV": 2.88, "binding_within_the_cluster_lifted_off_and_frozen_eV": 2.87, "binding_of_that_frozen_cluster_to_the_slab_eV": 0.84, "distance_to_its_periodic_image_ang": 7.7, "atoms_from_its_middle_ang": ["Ag -0.11 -0.18 1.47", "Ag 1.39 -0.16 -0.67", "Ag -1.28 0.33 -0.80"], "nearest_slab_atoms_ang": ["F 2.42 0.31 -2.80", "F -2.68 0.37 -2.79", "F -0.20 1.82 -2.85", "F -0.16 -1.13 -2.95"]}}, "lone_adatom": {"binding_against_the_free_atom_eV": {"r²SCAN+rVV10": 0.22, "RPBE": 0.02, "PBEsol": 0.04}, "in_r²SCAN+rVV10": {"each_atom's_nearest_in_the_slab_ang": ["F 2.99, F 3.00, F 3.04"], "heights_over_the_clean_slab's_highest_atom_but_H_ang": [2.47], "largest_move_of_a_slab_atom_but_H_ang": 0.01, "bader_charge_e": 0.08, "atoms'_Hirshfeld_moments_muB": [0.8], "moment_of_the_cell_muB": 1.0, "work_function_eV": 4.46}}, "free_atom's_unpaired_electrons": {"r²SCAN+rVV10": 1.0, "RPBE": 1.0, "PBEsol": 1.0}, "bulk_metal_cohesive_energy_eV": {"r²SCAN+rVV10": 3.17, "RPBE": 2.02, "PBEsol": 3.09}, "clean_slab_in_r²SCAN+rVV10": {"work_function_eV": 4.28}, "other_runs": "Those of the lone adatom, the clean slab and the other references are in this pair's record of two atoms, and each smaller cluster's in its own.", "run_times": ["relaxations with a learned potential, and not DFT, 4 runs (111 atoms): 1 to 16 s each on one shared H100.", "search for a cluster's structures on the learned potential PET-MAD-S v1.6.0 (111 atoms): 604 s on 8 vCPUs (AMD EPYC).", "search for a cluster's structures on the learned potential PET-OMat-S v1.0.0 (111 atoms): 600 s on 8 vCPUs (AMD EPYC).", "r²SCAN+rVV10 points of a first look at a cluster, in the DFT code, 4 runs (111 atoms): 146 to 439 s each on 8 vCPUs (AMD EPYC, AMD EPYC 9755, Intel Xeon).", "r²SCAN+rVV10 points of a first look at a cluster (first steps chosen on PET-OMat-S v1.0.0, corrected to them), in the DFT code, 6 runs (111 atoms): 141 to 397 s each on 8 vCPUs (AMD EPYC 9755, Intel Xeon).", "r²SCAN+rVV10 points of a first look at a cluster (first steps chosen on PET-MAD-S v1.6.0, corrected to them), in the DFT code, 7 runs (111 atoms): 139 to 424 s each on 8 vCPUs (AMD EPYC, Intel Xeon).", "r²SCAN+rVV10 points that relax a cluster (first steps chosen on PET-MAD-S v1.6.0, corrected to them), in the DFT code, 3 runs (111 atoms): 138 to 284 s each on 8 vCPUs (AMD EPYC 9755, Intel Xeon).", "r²SCAN+rVV10 points that relax a cluster (first steps chosen on PET-OMat-S v1.0.0, corrected to them), in the DFT code (111 atoms): 268 s on 8 vCPUs (AMD EPYC).", "r²SCAN+rVV10 points that relax a cluster, with the search for lower states (first steps chosen on PET-MAD-S v1.6.0, corrected to them), in the DFT code, 3 runs (111 atoms): 1,114 to 2,740 s each on 32 vCPUs (AMD EPYC, Intel Xeon).", "r²SCAN+rVV10 points that relax a cluster, with the search for lower states (first steps chosen on PET-OMat-S v1.0.0, corrected to them), in the DFT code (111 atoms): 2,277 s on 32 vCPUs (AMD EPYC).", "RPBE points that relax a cluster, with the search for lower states (first steps chosen on PET-MAD-S v1.6.0, corrected to them), in the DFT code, 2 runs (111 atoms): 568 to 915 s each on 32 vCPUs (AMD EPYC).", "PBEsol points that relax a cluster, with the search for lower states (first steps chosen on PET-MAD-S v1.6.0, corrected to them), in the DFT code, 2 runs (111 atoms): 639 to 726 s each on 32 vCPUs (AMD EPYC).", "r²SCAN+rVV10 single points of a cluster lifted off its slab, with the search for lower states, in the DFT code, 2 runs (3 atoms): 128 to 233 s each on 8 vCPUs (AMD EPYC, Intel Xeon)."]}